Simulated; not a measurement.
{"property": "segregation of a dopant, solute or vacancy to a planar fault", "host": "ZnTe", "host_structure": "zinc-blende", "fault": "coherent twin boundary on (1 1 1)", "guest": "Ca on a site of Zn, neutral", "series": ["Guests on sites of Zn at the coherent twin boundary on (1 1 1) in zinc-blende ZnTe"], "definition": "A segregation energy is that of the cell with the guest at a site, less that with it at the reference, 8.4 Å from the fault's middle. A negative one means that the fault binds the guest. The twin is a rotated one, which keeps the crystal's polarity. The record is for this charge alone, which needn't be the stable one.", "method": "r²SCAN, with plane waves and PAW, in a fixed periodic cell of 240 sites, in which the faults lie 18 Å apart and the guest 15.0 Å from its images. The learned potential PET-MAD, which knows no charge, relaxed 20 starts, with the guest or its neighbours pushed off each site. r²SCAN relaxed every atom, from each ideal site, shaken and without symmetry. The plane waves faded out smoothly about a cutoff of 360 eV, with Gaussian smearing of 0.01 eV, and energies are taken to zero width. The k-mesh was 2×2×1, shifted off Γ. The DFT code's search for lower electronic states ran on each final structure, and included magnetic ones. HSE06 and PBEsol repeated the main sites as single points on r²SCAN's structures, at 300 and 300 eV. The structures were scaled by 0.992 for PBEsol, which brings the pure host to that functional's own volume. There is no spin–orbit coupling, and no vibration or temperature. Neighbours are listed out to 3.23 Å, or to 1.22 times the nearest one's distance if that is more.", "known_errors": "No segregation energy has been checked against a measurement. Wider or longer cells moved ten guests' energies by 0.003 eV (3%) on average, and at most by 0.019. A search with about three times the starts, and harder shakes, changed one of 32 cases drawn at random by over 0.01 eV: an interstitial H, by 0.08. None of those guests had a lone pair.", "segregation_energy_on_the_site_nearest_the_fault's_middle_eV": {"r2SCAN": -0.035, "HSE06": -0.031, "PBEsol": -0.035}, "agreement": "The methods agree on the sign. They span 0.004, or 12% of their mean size.", "lowest_site_near_the_fault": {"height_ang": 2.22, "segregation_energy_eV": {"r2SCAN": -0.064, "HSE06": -0.057, "PBEsol": -0.061}}, "sites": [{"height_ang": -1.33, "segregation_energy_eV": {"r2SCAN": -0.035, "HSE06": -0.031, "PBEsol": -0.035}, "r2SCAN": {"without_the_guest": {"stacking": "hexagonal", "neighbours_ang": "3 Te at 2.649, 1 Te at 2.657", "bader_charge_e": 0.61}, "neighbours_ang": "4 Te at 2.959", "move_off_the_site_ang": 0.04, "bader_charge_e": 1.45, "gap_on_a_mesh_that_misses_the_band_edges_eV": 2.42}}, {"height_ang": 2.22, "segregation_energy_eV": {"r2SCAN": -0.064, "HSE06": -0.057, "PBEsol": -0.061}, "r2SCAN": {"without_the_guest": {"stacking": "cubic", "neighbours_ang": "4 Te at 2.648", "bader_charge_e": 0.61}, "neighbours_ang": "3 Te at 2.960, 1 Te at 2.983", "move_off_the_site_ang": 0.09, "bader_charge_e": 1.45, "gap_on_a_mesh_that_misses_the_band_edges_eV": 2.42}}, {"height_ang": -4.86, "segregation_energy_eV": {"r2SCAN": 0.004}, "r2SCAN": {"without_the_guest": {"stacking": "cubic", "neighbours_ang": "4 Te at 2.648", "bader_charge_e": 0.61}, "neighbours_ang": "4 Te at 2.955", "move_off_the_site_ang": 0.0, "bader_charge_e": 1.45, "gap_on_a_mesh_that_misses_the_band_edges_eV": 2.42}}, {"height_ang": 5.74, "segregation_energy_eV": {"r2SCAN": 0.0}, "r2SCAN": {"without_the_guest": {"stacking": "cubic", "neighbours_ang": "4 Te at 2.648", "bader_charge_e": 0.61}, "neighbours_ang": "4 Te at 2.957", "move_off_the_site_ang": 0.03, "bader_charge_e": 1.45, "gap_on_a_mesh_that_misses_the_band_edges_eV": 2.42}}, {"height_ang": -8.39, "role": "the reference", "stands_at_eV": 0.0, "r2SCAN": {"without_the_guest": {"stacking": "cubic", "neighbours_ang": "4 Te at 2.648", "bader_charge_e": 0.61}, "neighbours_ang": "4 Te at 2.957", "move_off_the_site_ang": 0.03, "bader_charge_e": 1.45, "gap_on_a_mesh_that_misses_the_band_edges_eV": 2.42}}], "change_in_the_fault's_energy_for_each_percent_of_those_sites_mJ_per_m2": {"about": "It's an estimate for dilute guests spread at random, with no segregation. One part sums the energies on the 3 atomic planes of Zn nearest the fault, and is uncertain by about 0.1, from the reference alone. The other is from the fault's own stress, as each per cent changes the lattice by +0.158%, taken as alike along all axes.", "r2SCAN": -0.6, "its_parts": {"from_the_sites": -0.9, "from_the_lattice": 0.3}}, "relaxation_volume_at_the_reference_from_the_cell's_pressure_r2SCAN_ang3": 27.1, "clean_fault_r2SCAN": {"energy_mJ_per_m2": 10.8, "expansion_along_the_normal_ang": 0.017, "volume_for_each_site_ang3": 28.6}, "perfect_crystal_r2SCAN": {"space_group": "F-43m (216)", "unstrained_cell_to_which_the_indices_refer": {"a_ang": 6.114, "b_ang": 6.114, "c_ang": 6.114, "alpha": 90.0, "beta": 90.0, "gamma": 90.0}, "bulk_modulus_at_fixed_shape_and_sites_GPa": 50, "unstrained_gap_eV": 1.8}, "structures_r2SCAN": {"about": "The atoms are those nearest the guest, in Å from it, with z along the fault's normal.", "cell_ang": [[12.97, -7.488, 0.0], [0.0, 14.977, 0.0], [0.0, 0.0, 35.335]], "at_a_height_of_-1.33_ang": ["Ca 0.000 0.000 0.000", "Te 0.000 0.000 2.957", "Te 2.400 1.386 -1.039", "Te 0.000 -2.771 -1.039", "Te -2.400 1.385 -1.039", "Zn 2.213 3.808 -0.040", "Zn 4.404 0.012 -0.040", "Zn -2.192 -3.821 -0.040", "Zn 2.191 -3.821 -0.040", "Zn -4.405 0.012 -0.040", "Zn -2.213 3.808 -0.040", "Zn 2.212 1.277 3.592", "Zn -0.001 -2.554 3.592", "Zn -2.213 1.277 3.592", "Zn 2.208 1.275 -3.660", "Zn 0.000 -2.550 -3.660", "Zn -2.208 1.275 -3.660"], "at_the_reference": ["Ca 0.000 0.000 0.000", "Te 0.001 0.000 2.956", "Te 2.405 1.387 -1.020", "Te 0.001 -2.776 -1.020", "Te -2.403 1.388 -1.021", "Zn -4.403 0.004 -0.025", "Zn -2.205 3.811 -0.025", "Zn 2.208 3.810 -0.025", "Zn -2.196 -3.817 -0.025", "Zn 2.199 -3.817 -0.025", "Zn 4.405 0.005 -0.025", "Zn -2.208 -1.276 3.593", "Zn 0.002 2.551 3.594", "Zn 2.211 -1.276 3.593", "Zn 2.210 1.274 -3.641", "Zn 0.002 -2.550 -3.641", "Zn -2.207 1.275 -3.642"]}, "run_times": ["r²SCAN relaxation of the perfect crystal, in the DFT code (2 atoms): 9 s on 8 vCPUs (AMD EPYC).", "r²SCAN relaxation of a fault, with single points of it and of the perfect crystal, in the DFT code (20 atoms): 104 s on 16 vCPUs (Intel Xeon).", "a search of a guest's sites and forms on the learned potential PET-MAD (240 atoms): 127 s on 16 vCPUs (AMD EPYC).", "r²SCAN runs of the wide cell without a guest, in the DFT code, 2 runs (240 atoms): 94 to 395 s each on 16 vCPUs (AMD EPYC, Intel Xeon).", "r²SCAN relaxation and single point of a guest at one site, in the DFT code, 5 runs (240 atoms): 577 to 1,437 s each on 16 vCPUs (AMD EPYC, Intel Xeon).", "HSE06 single points on r²SCAN's structures, in the DFT code (240 atoms): 5,079 s on 32 vCPUs (Intel Xeon).", "PBEsol search for the perfect crystal's volume, in the DFT code (2 atoms): 5 s on 8 vCPUs (AMD EPYC).", "PBEsol single points on r²SCAN's structures, in the DFT code, 3 runs (240 atoms): 392 to 587 s each on 16 vCPUs (Intel Xeon)."]}